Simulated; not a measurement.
{"title": "Ordered monolayers of R–OH (R = dodecyl) on bare W(110)", "method": "Plane-wave PAW DFT in VASP 6.6.1, at 0 K with no vibrations. rev-vdW-DF2 relaxed the structures, and r²SCAN+rVV10, optB88-vdW and BEEF-vdW are single points on those. The three vdW-DFs use VASP's recommended PAW datasets at 500 eV, and r²SCAN+rVV10 harder ones at 600 eV. The single points have real-space projectors, a dipole correction and on a metal a finer mesh of k-points than the relaxations. Smearing is Gaussian, of 0.15 eV on a metal and otherwise 0.03, and energies are extrapolated to none. At each density, rigid molecules with extended chains were packed from random starts, the learned potential PET-MAD-S with D3 relaxed and varied the best of those, and DFT relaxed the lowest few. The free molecule is the lowest of up to four conformers, with its chain extended.", "known_errors": "This kind of calculation missed our marks against measured monolayers, each of which was compared at its measured density, or else at the one with the lowest energy per molecule. For 33 layers the change of work function was off by 0.5 to 0.6 eV (69 to 87%, by the functional), mostly too negative, which is about as poor as guessing one value. Only 8 of those were measured from a clean face, and there rev-vdW-DF2 was off by 0.4 eV (56%). The tilts of 22 were off by 23° (109%), mostly too large. The thicknesses of 13 were off by 18%, and the densities of 18 by 19%, both mostly too small. The energies are unchecked. A second, harder search of 55 random layers found a packing over 0.1 eV lower for 3 of them, by up to 0.3 eV (16%). It moved their changes of work function, which depend strongly on the packing, by about 0.14 eV (12%) on average, and by up to 1.6 eV. Finer k-points moved 16 layers' energies by at most 0.02 eV (0.3% on average). The layer is a perfect crystal with at most three molecules in its cell, on a flat face. So small a cell can space the heads unevenly, which overstates a layer's crowding. A real layer has disordered chains, domains and pinholes, and may rebuild the face, as thiolates do on Cu, Ag and Au by binding adatoms. The search started from the stated form of the head, with acidic protons free to move, so another form may be lower. No barrier to forming the layer, or to its falling apart, was calculated. The energies leave out the entropy that a gas loses on binding, and any solvent, so they don't by themselves say which density forms. ", "face": {"name": "bare W(110)", "made": "The slab was cut from the bulk crystal, with 4 atomic layers. The lowest 2 are held at the bulk's places. It keeps the lattice constants of r²SCAN+rVV10, and was relaxed again in each layer's own cell."}, "molecule": {"formula": "C₁₂H₂₆O", "smiles": "OCCCCCCCCCCCC", "R": "dodecyl"}, "equation": "R–OH → RO* + ½ H₂", "notation": "* marks what is on the face, and a negative energy is downhill from the clean face and the gas. A tilt is from the face's normal, and the thickness runs from the clean face's highest atom to each molecule's highest, both other than H, and is averaged over the cell's molecules. The change of work function is that of the vacuum level over the face, against that under the slab.", "layers": [{"molecules_per_nm²": 4.72, "area_per_molecule_Å²": 21.2, "molecules_in_the_cell": 1, "k_points": "9×10", "energy_of_the_equation_per_molecule_eV": {"rev-vdW-DF2": -2.45, "r²SCAN+rVV10": -2.55, "optB88-vdW": -2.87, "BEEF-vdW": -1.97}, "energy_per_area_in_rev-vdW-DF2_eV_per_nm²": -11.6, "change_of_work_function_eV": {"rev-vdW-DF2": -2.38, "r²SCAN+rVV10": -2.49, "optB88-vdW": -2.36, "BEEF-vdW": -2.32}, "work_function_of_the_clean_slab_eV": {"rev-vdW-DF2": 5.07, "r²SCAN+rVV10": 5.02, "optB88-vdW": 5.07, "BEEF-vdW": 5.07}, "tilt_of_each_tail_degrees": [34], "thickness_Å": 14.3, "gauche_bonds_within_the_cell's_tails": 0, "each_molecule's_bonds_to_the_face_Å": ["O–W 2.11, O–W 2.26, O–W 2.29"], "packings_relaxed_with_the_potential": 56, "DFT's_other_packings_above_it_eV_per_molecule": [0.09, 0.28]}, {"molecules_per_nm²": 4.04, "area_per_molecule_Å²": 24.7, "molecules_in_the_cell": 2, "k_points": "6×7", "energy_of_the_equation_per_molecule_eV": {"rev-vdW-DF2": -2.49, "r²SCAN+rVV10": -2.59, "optB88-vdW": -2.91, "BEEF-vdW": -2.0}, "energy_per_area_in_rev-vdW-DF2_eV_per_nm²": -10.1, "change_of_work_function_eV": {"rev-vdW-DF2": -2.31, "r²SCAN+rVV10": -2.44, "optB88-vdW": -2.28, "BEEF-vdW": -2.25}, "work_function_of_the_clean_slab_eV": {"rev-vdW-DF2": 5.07, "r²SCAN+rVV10": 5.01, "optB88-vdW": 5.06, "BEEF-vdW": 5.05}, "tilt_of_each_tail_degrees": [45, 45], "thickness_Å": 12.6, "gauche_bonds_within_the_cell's_tails": 0, "each_molecule's_bonds_to_the_face_Å": ["O–W 2.14, O–W 2.22, O–W 2.28", "O–W 2.15, O–W 2.21, O–W 2.29"], "packings_relaxed_with_the_potential": 78, "DFT's_other_packings_above_it_eV_per_molecule": [0.02, 0.03]}, {"molecules_per_nm²": 3.54, "area_per_molecule_Å²": 28.3, "molecules_in_the_cell": 1, "k_points": "8×8", "energy_of_the_equation_per_molecule_eV": {"rev-vdW-DF2": -2.54, "r²SCAN+rVV10": -2.64, "optB88-vdW": -2.94, "BEEF-vdW": -2.01}, "energy_per_area_in_rev-vdW-DF2_eV_per_nm²": -9.0, "change_of_work_function_eV": {"rev-vdW-DF2": -2.12, "r²SCAN+rVV10": -2.23, "optB88-vdW": -2.09, "BEEF-vdW": -2.07}, "work_function_of_the_clean_slab_eV": {"rev-vdW-DF2": 5.07, "r²SCAN+rVV10": 5.02, "optB88-vdW": 5.06, "BEEF-vdW": 5.06}, "tilt_of_each_tail_degrees": [52], "thickness_Å": 11.2, "gauche_bonds_within_the_cell's_tails": 0, "each_molecule's_bonds_to_the_face_Å": ["O–W 2.14, O–W 2.23, O–W 2.24"], "packings_relaxed_with_the_potential": 67, "DFT's_other_packings_above_it_eV_per_molecule": [0.01, 0.15]}], "between_the_densities": {"molecules_per_nm²_with_the_lowest_energy_per_molecule": {"rev-vdW-DF2": 3.54, "r²SCAN+rVV10": 3.54, "optB88-vdW": 3.54, "BEEF-vdW": 3.54}, "one_density_is_within_0.05_eV_of_the_lowest_in_every_method": true, "energy_of_each_added_molecule_eV": {"from 3.54 to 4.04 per nm²": {"rev-vdW-DF2": -2.2, "r²SCAN+rVV10": -2.2, "optB88-vdW": -2.7, "BEEF-vdW": -1.9}, "from 4.04 to 4.72 per nm²": {"rev-vdW-DF2": -2.2, "r²SCAN+rVV10": -2.3, "optB88-vdW": -2.7, "BEEF-vdW": -1.8}}, "note": "An added molecule's energy is a small difference between two layers, which magnifies their errors several times."}, "structure_of_one_layer": {"molecules_per_nm²": 4.72, "cell_Å": [[0.913, 5.162, 0.0], [-3.65, 2.581, 0.0], [0.0, 0.0, 42.0]], "atoms_Å": ["W -2.74 3.87 1.00 held", "W -1.83 5.16 3.24 held", "W -1.82 1.28 5.49", "W -0.87 2.55 7.69", "W 0.00 3.87 1.00 held", "W 0.00 0.00 3.24 held", "W -2.73 3.86 5.49", "W -1.78 5.13 7.69", "W -1.83 1.29 1.00 held", "W -0.91 2.58 3.24 held", "W 0.01 3.87 5.48", "W -3.64 2.57 7.66", "O -2.39 1.71 9.13", "C -2.34 1.77 10.58", "C -3.50 1.02 11.22", "C -3.31 0.85 12.72", "C -4.42 0.03 13.38", "C -4.18 -0.23 14.87", "C -5.27 -1.07 15.53", "C -5.00 -1.37 17.00", "C -6.09 -2.22 17.66", "C -5.80 -2.53 19.13", "C -6.89 -3.37 19.80", "C -6.60 -3.68 21.27", "C -7.69 -4.52 21.93", "H -2.33 2.83 10.87", "H -1.37 1.31 10.87", "H -3.57 0.02 10.73", "H -4.45 1.53 10.98", "H -3.25 1.85 13.21", "H -2.34 0.36 12.92", "H -5.39 0.54 13.24", "H -4.51 -0.94 12.85", "H -4.09 0.74 15.40", "H -3.20 -0.74 14.99", "H -5.38 -2.03 14.97", "H -6.25 -0.56 15.43", "H -4.03 -1.89 17.09", "H -4.88 -0.42 17.55", "H -7.06 -1.70 17.58", "H -6.21 -3.17 17.10", "H -5.67 -1.58 19.69", "H -4.83 -3.06 19.21", "H -7.01 -4.32 19.24", "H -7.86 -2.85 19.72", "H -5.63 -4.21 21.35", "H -6.47 -2.74 21.83", "H -8.66 -4.00 21.91", "H -7.46 -4.76 22.98", "H -7.84 -5.48 21.39"]}, "run_times": ["rev-vdW-DF2 relaxation of a molecule in VASP, with the learned potential PET-MAD-S choosing the steps, 2 runs (39 atoms): 307 to 348 s each on 32 vCPUs (AMD EPYC).", "single points of a molecule in VASP, in rev-vdW-DF2, optB88-vdW, BEEF-vdW (39 atoms): 486 s on 32 vCPUs (AMD EPYC).", "single points of a molecule in VASP, in r²SCAN+rVV10 (39 atoms): 448 s on 32 vCPUs (AMD EPYC).", "rev-vdW-DF2 relaxation of a molecule in VASP, with the learned potential PET-MAD-S choosing the steps (2 atoms): 160 s on 8 vCPUs (AMD EPYC).", "single points of a molecule in VASP, in rev-vdW-DF2, optB88-vdW, BEEF-vdW (2 atoms): 206 s on 8 vCPUs (AMD EPYC).", "single points of a molecule in VASP, in r²SCAN+rVV10 (2 atoms): 183 s on 8 vCPUs (AMD EPYC).", "search over packings with the learned potential PET-MAD-S and D3, 2 runs (50 to 54 atoms): 127 to 259 s each on 16 vCPUs (AMD EPYC, Intel Xeon).", "rev-vdW-DF2 relaxation in VASP, with the learned potential PET-MAD-S choosing the steps, 11 runs (12 to 50 atoms): 478 to 3,917 s each on 16 vCPUs (AMD EPYC, Intel Xeon).", "single points in VASP, in rev-vdW-DF2, optB88-vdW, BEEF-vdW, 6 runs (12 to 50 atoms): 1,328 to 5,491 s each on 16 vCPUs (AMD EPYC).", "single points in VASP, in r²SCAN+rVV10, 6 runs (12 to 104 atoms): 2,451 to 9,356 s each on 32 vCPUs (AMD EPYC).", "single points in VASP, in rev-vdW-DF2, with spin (50 atoms): 770 s on 16 vCPUs (Intel Xeon).", "search over packings with the learned potential PET-MAD-S and D3 (104 atoms): 404 s on 32 vCPUs (AMD EPYC).", "rev-vdW-DF2 relaxation in VASP, with the learned potential PET-MAD-S choosing the steps, 6 runs (54 to 104 atoms): 694 to 4,808 s each on 32 vCPUs (AMD EPYC, Intel Xeon).", "single points in VASP, in rev-vdW-DF2, optB88-vdW, BEEF-vdW, 4 runs (54 to 104 atoms): 1,873 to 5,519 s each on 32 vCPUs (AMD EPYC, Intel Xeon).", "single points in VASP, in rev-vdW-DF2, with spin, 2 runs (54 to 104 atoms): 634 to 1,887 s each on 32 vCPUs (AMD EPYC)."]}